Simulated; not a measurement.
{"material": "Fd-3m ScNi₂(111) on P6₃mc BeO(11-20)", "family": "metals on semiconductors and insulators", "design": {"substrate": "BeO", "film": "ScNi2", "fit": 1}, "method": "One abrupt interface between two stoichiometric slabs in vacuum, at 0 K, with the film strained to the substrate. Indices are on the axes of each space group's standard setting. Each crystal was relaxed beforehand in r²SCAN+rVV10 in VASP. The learned potential PET-MAD ranked its faces and endings, and with D3 chose the arrangement, and but for magnetic metals and some other magnets set the film's thinning and inner displacements and each slab's far face, which DFT holds as they are. r²SCAN+rVV10 in our DFT code (PAW, 480 eV, dipole correction) relaxed up to 6 Å on each side of the interface, and the same atoms of each slab alone, for up to three pairs of endings. The values are those of the pair with the highest work of separation less the cost of its two cuts, which is the potential's less what the bare slabs gain in DFT. Band edges are those of the unstrained bulk crystals in HSE06, plus any spin–orbit shift from r²SCAN in VASP, lined up by the atoms' potentials in each slab's middle, and followed to the interface along any field there.", "check_against_measurements": {"summary": "The barriers were compared with published measurements on 249 pairs, whatever face was measured and with a pair's two barriers related by its measured gap, and were 0.45 eV off for electrons and 0.53 for holes (root mean square), with the largest misses on wide gaps. Their differences between two substrates under one metal beat predicting none, though for electrons only narrowly without the gaps of over 5 eV, but those between two metals on one substrate didn't: they were 0.44 eV off against 0.38, though 70% of those measured at 0.2 eV or more had the right sign. The works were compared with those of 62 pairs, mostly from liquid drops on ceramics or glass and then raised by 28% (the median by which the solid metals' calculated surface energies exceed their liquids' measured surface tensions), and were 0.76 J/m² too high on average, most of all on nitrides, SiC and diamond, and their differences were worse than predicting none (1.04 against 0.54 J/m²). The dipole is unchecked. Where two metals' barriers were calculated to differ by 0.65 eV or more, the measured difference was typically a third of that, so a ranking of metals is the calculation's, and may not hold in real contacts. The 25 electron barriers that were calculated at 0.6 eV or less, with 1.5 eV or more for holes, were 0.5 eV too low on average. About a fifth of the library was added after this comparison: most of its magnets, ordered alloys and semimetals, every crystal of over 24 atoms, and those with Pr, Nd or a noble gas. Eleven electron barriers with those metals, seven of them Cr's, were then 0.77 eV off, or 0.43 without Cr on BN, which was 2.2 eV too low. Three more were stopped unfinished.", "properties": {"electron barrier": {"bar": "missed, with an error in a change of substrate of 0.63 eV, against a bar of 0.40 and 1.31 for predicting no change", "least_change_taken_as_resolved": "0.65 eV"}, "hole barrier": {"bar": "missed, with an error in a change of substrate of 0.80 eV, against a bar of 0.40 and 1.71 for predicting no change", "least_change_taken_as_resolved": "0.8 eV"}}, "failed": {"a barrier's change between two metals on one substrate": "an error of 0.44 eV, against a bar of 0.40 and 0.38 for predicting no change", "work of separation": "an error in a change of 1.04 J/m², against a bar of 0.45 and 0.54 for predicting no change"}}, "known_limit": "Against measurements of liquid metals on crystals with a gap, this method's works of separation did worse than predicting no change. They are those of ideal, clean faces, and can be many times the measured ones, above all on diamond, SiC and nitrides.", "warnings": ["Nothing tests how far the two crystals would react in time, or whether this interface could be grown. Other faces, endings or oxygen contents can give very different values."], "substrate": {"formula": "BeO", "space_group": "P6_3mc", "lattice_lengths_A": [2.689, 2.689, 4.366], "face": "(11-20)", "cells_in_the_ending": 1, "outer_planes_before_relaxing": "Be₂O₂, Be₂O₂ at 1.3 Å, Be₂O₂ at 2.7 Å", "on_the_relaxed_bare_face": "each element's outermost atom lies at a depth of 0.0 Å for O and 0.2 Å for Be", "hse06_gap_eV": 9.59, "r2scan_rvv10_gap_without_spin_orbit_coupling_eV": 8.51, "spin_orbit_coupling_included": false, "bare_ionisation_energy_eV": 8.56, "bare_electron_affinity_eV": -1.03}, "film": {"formula": "ScNi2", "space_group": "Fd-3m", "lattice_lengths_A": [6.838, 6.838, 6.838], "face": "(111)", "cells_in_the_ending": 1, "outer_planes_before_relaxing": "Sc, Ni at 0.5 Å, Sc at 1.0 Å, Ni₃ at 2.5 Å", "on_the_relaxed_bare_face": "each element's outermost atom lies at a depth of 0.0 Å for Sc and 0.5 Å for Ni", "note": "The lattice lengths are the unstrained crystal's, and the bare levels the strained film's.", "bare_work_function_eV": 3.77}, "fit": "2 cells of ScNi₂(111) on 2 of BeO(11-20), with [10-1] along [1-100], in 40.7 Å² and 132 atoms; the film is strained by +4.3% and −3.7% in the plane and +0.1% along its normal", "values": {"electron_barrier_eV": 4.3, "hole_barrier_eV": 5.3, "work_of_separation_J_per_m2": 1.14, "shortest_distance_across_A": 2.07, "interface_dipole_eV": 0.5}, "standard_errors": {}, "definitions": {"electron_barrier_eV": "The substrate's conduction edge less the Fermi level.", "hole_barrier_eV": "The Fermi level less the substrate's valence edge.", "work_of_separation_J_per_m2": "The energy to part the interface into two relaxed slabs, with the film still strained.", "shortest_distance_across_A": "The shortest distance between an atom of the substrate and one of the film.", "interface_dipole_eV": "How far joining raises the film's levels against the substrate's, from where a common vacuum level puts them."}, "search": ["the learned potential PET-MAD, with D3's dispersion, relaxed 48 placings of 3 pairs of endings, and has a work of separation of 1.57 J/m² for this one", "BeO ends, before relaxing and in one cell of its face, in Be₂O₂, Be₂O₂ at 1.3 Å, Be₂O₂ at 2.7 Å", "ScNi₂ ends, before relaxing and in one cell of its face, in Sc, Ni at 0.5 Å, Sc at 1.0 Å, Ni₃ at 2.5 Å"], "other_endings": ["in the same DFT with ScNi₂ ending in Ni₃, Sc at 1.5 Å, Ni at 2.0 Å, Sc at 2.5 Å, which ranks 0.13 J/m² behind: electron barrier 4.85 eV, hole barrier 4.74 eV, dipole +0.96 eV and work of separation 1.00 J/m², with a bare work function of 4.78 eV for ScNi₂ and Ni–O nearest across (its joined cell's furthest atom, of Ni, moved 0.29 Å)", "in the same DFT with ScNi₂ ending in Sc, Ni₃ at 1.5 Å, Sc at 3.0 Å, which ranks 0.59 J/m² behind: electron barrier 3.65 eV, hole barrier 5.95 eV, dipole +0.14 eV and work of separation 0.75 J/m², with a bare work function of 2.76 eV for ScNi₂ and Sc–O nearest across (its joined cell's furthest atom, of Sc, moved 0.54 Å)"], "bonding": "shortest distance across 2.07 Å (Ni–O, the film's atom first); contacts within 1.17 times their covalent radii and 0.7 Å of both atoms' shortest: Ni–O 2.5 per nm² at 2.07 Å, Sc–O 7.4 per nm² at 2.10–2.32 Å, Ni–Be 4.9 per nm² at 2.46–2.51 Å, Sc–Be 4.9 per nm² at 2.61–2.66 Å", "structure": {"cell_A": [[0.0, 4.657, 0.0], [-8.732, 0.0, 0.0], [0.0, 0.0, 40.32]], "symbols": "Be Be O O Be Be O O Be Be O O Be Be O O Be Be O O Be Be O O Be Be O O Be Be O O Be Be O O Be Be O O Be Be O O Be Be O O Be Be O O Be Be O O Be Be O O Be Be O O Be Be O O Be Be O O Be Be O O Be Be O O Be Be O O Be Be O O Be Be O O Be Be O O Ni Ni Ni Sc Ni Sc Ni Ni Ni Sc Ni Sc Ni Ni Ni Sc Ni Sc Ni Ni Ni Sc Ni Sc Ni Ni Ni Sc Ni Sc Ni Ni Ni Sc Ni Sc", "substrate_atoms": 96, "positions_from_the_learned_potential_A": [[-0.11, 0.61, 7.02], [-2.29, 4.05, 7.02], [-1.61, 0.76, 6.83], [-3.79, 3.9, 6.84], [-8.73, 3.09, 8.1], [-2.18, 1.57, 8.1], [-1.65, 3.11, 8.13], [-3.83, 1.55, 8.13], [-0.0, 0.77, 9.5], [-2.19, 3.89, 9.5], [-1.65, 0.78, 9.49], [-3.83, 3.88, 9.49], [-0.0, 3.1, 10.83], [-2.18, 1.55, 10.83], [-1.65, 3.1, 10.83], [-3.83, 1.55, 10.83], [-0.0, 0.78, 12.17], [-2.18, 3.88, 12.17], [-1.65, 0.78, 12.17], [-3.83, 3.88, 12.17], [-0.0, 3.1, 13.51], [-2.18, 1.55, 13.51], [-1.65, 3.1, 13.51], [-3.83, 1.55, 13.51], [-0.0, 0.78, 14.86], [-2.18, 3.88, 14.86], [-1.65, 0.78, 14.86], [-3.83, 3.88, 14.86], [-0.0, 3.1, 16.2], [-2.18, 1.55, 16.2], [-1.65, 3.1, 16.2], [-3.83, 1.55, 16.2], [-0.01, 0.77, 17.52], [-2.18, 3.87, 17.52], [-1.65, 0.77, 17.57], [-3.83, 3.88, 17.57], [-0.02, 3.1, 18.86], [-2.19, 1.55, 18.89], [-1.65, 3.09, 18.88], [-3.82, 1.56, 18.91], [-0.03, 0.75, 20.21], [-2.19, 3.85, 20.21], [-1.65, 0.74, 20.27], [-3.83, 3.89, 20.28], [-0.08, 3.03, 21.51], [-2.2, 1.48, 21.62], [-1.65, 3.02, 21.49], [-3.85, 1.57, 21.64], [-4.47, 0.61, 7.02], [-6.66, 4.05, 7.02], [-5.98, 0.76, 6.83], [-8.16, 3.9, 6.84], [-4.36, 3.09, 8.1], [-6.55, 1.57, 8.1], [-6.01, 3.11, 8.13], [-8.19, 1.55, 8.13], [-4.37, 0.77, 9.5], [-6.55, 3.89, 9.5], [-6.02, 0.78, 9.49], [-8.2, 3.88, 9.49], [-4.37, 3.1, 10.83], [-6.55, 1.55, 10.83], [-6.02, 3.1, 10.83], [-8.2, 1.55, 10.83], [-4.37, 0.78, 12.17], [-6.55, 3.88, 12.17], [-6.02, 0.78, 12.17], [-8.2, 3.88, 12.17], [-4.37, 3.1, 13.51], [-6.55, 1.55, 13.51], [-6.02, 3.1, 13.51], [-8.2, 1.55, 13.51], [-4.37, 0.78, 14.86], [-6.55, 3.88, 14.86], [-6.02, 0.78, 14.86], [-8.2, 3.88, 14.86], [-4.37, 3.1, 16.2], [-6.55, 1.55, 16.2], [-6.02, 3.1, 16.2], [-8.2, 1.55, 16.2], [-4.35, 0.78, 17.53], [-6.55, 3.89, 17.51], [-6.0, 0.77, 17.53], [-8.19, 3.88, 17.56], [-4.37, 3.1, 18.87], [-6.56, 1.57, 18.79], [-6.02, 3.11, 18.89], [-8.2, 1.55, 18.88], [-4.34, 0.78, 20.25], [-6.56, 3.95, 20.19], [-5.98, 0.79, 20.17], [-8.2, 3.89, 20.27], [-4.45, 3.04, 21.49], [-6.6, 1.8, 21.13], [-5.99, 3.14, 21.49], [-8.08, 1.6, 21.47], [-5.21, 2.22, 33.48], [-5.21, 4.53, 33.48], [-7.34, 3.37, 33.49], [-7.38, 1.05, 32.36], [-4.42, 1.05, 31.61], [-5.86, 3.38, 31.19], [-3.66, 4.54, 29.69], [-3.66, 2.22, 29.69], [-5.85, 1.05, 29.68], [-5.78, 3.38, 28.19], [-7.15, 1.05, 27.7], [-4.33, 1.05, 27.05], [-6.44, 4.52, 25.66], [-6.43, 2.19, 25.61], [-4.29, 3.38, 25.52], [-4.33, 1.09, 23.83], [-5.83, 3.46, 23.52], [-7.66, 0.96, 23.43], [-0.84, 4.55, 33.48], [-0.84, 2.2, 33.48], [-2.97, 1.05, 33.49], [-3.01, 3.38, 32.36], [-0.06, 3.38, 31.61], [-1.49, 1.05, 31.19], [-8.02, 2.21, 29.69], [-8.02, 4.55, 29.69], [-1.48, 3.38, 29.68], [-1.57, 1.05, 28.25], [-3.0, 3.37, 27.71], [-8.68, 3.38, 27.48], [-2.13, 2.21, 25.83], [-2.12, 4.54, 25.86], [-8.67, 1.03, 25.91], [-8.59, 3.34, 24.75], [-1.39, 1.02, 23.96], [-2.36, 3.44, 23.4]], "relaxed_positions_A": [[-0.11, 0.61, 7.02], [-2.29, 4.05, 7.02], [-1.61, 0.76, 6.83], [-3.79, 3.9, 6.84], [-8.73, 3.09, 8.1], [-2.18, 1.57, 8.1], [-1.65, 3.11, 8.13], [-3.83, 1.55, 8.13], [-0.0, 0.77, 9.5], [-2.19, 3.89, 9.5], [-1.65, 0.78, 9.49], [-3.83, 3.88, 9.49], [-0.0, 3.1, 10.83], [-2.18, 1.55, 10.83], [-1.65, 3.1, 10.83], [-3.83, 1.55, 10.83], [-0.0, 0.78, 12.17], [-2.18, 3.88, 12.17], [-1.65, 0.78, 12.17], [-3.83, 3.88, 12.17], [-0.0, 3.1, 13.51], [-2.18, 1.55, 13.51], [-1.65, 3.1, 13.51], [-3.83, 1.55, 13.51], [-0.0, 0.78, 14.86], [-2.18, 3.88, 14.86], [-1.65, 0.78, 14.86], [-3.83, 3.88, 14.86], [-0.0, 3.1, 16.2], [-2.18, 1.55, 16.2], [-1.65, 3.1, 16.2], [-3.83, 1.55, 16.2], [-0.01, 0.77, 17.55], [-2.18, 3.88, 17.55], [-1.65, 0.77, 17.55], [-3.83, 3.88, 17.55], [-0.01, 3.1, 18.9], [-2.18, 1.54, 18.92], [-1.65, 3.1, 18.88], [-3.82, 1.55, 18.9], [-0.02, 0.75, 20.26], [-2.18, 3.86, 20.24], [-1.65, 0.74, 20.27], [-3.83, 3.89, 20.25], [-0.07, 3.02, 21.58], [-2.2, 1.47, 21.67], [-1.65, 3.02, 21.5], [-3.86, 1.56, 21.62], [-4.47, 0.61, 7.02], [-6.66, 4.05, 7.02], [-5.98, 0.76, 6.83], [-8.16, 3.9, 6.84], [-4.36, 3.09, 8.1], [-6.55, 1.57, 8.1], [-6.01, 3.11, 8.13], [-8.19, 1.55, 8.13], [-4.37, 0.77, 9.5], [-6.55, 3.89, 9.5], [-6.02, 0.78, 9.49], [-8.2, 3.88, 9.49], [-4.37, 3.1, 10.83], [-6.55, 1.55, 10.83], [-6.02, 3.1, 10.83], [-8.2, 1.55, 10.83], [-4.37, 0.78, 12.17], [-6.55, 3.88, 12.17], [-6.02, 0.78, 12.17], [-8.2, 3.88, 12.17], [-4.37, 3.1, 13.51], [-6.55, 1.55, 13.51], [-6.02, 3.1, 13.51], [-8.2, 1.55, 13.51], [-4.37, 0.78, 14.86], [-6.55, 3.88, 14.86], [-6.02, 0.78, 14.86], [-8.2, 3.88, 14.86], [-4.37, 3.1, 16.2], [-6.55, 1.55, 16.2], [-6.02, 3.1, 16.2], [-8.2, 1.55, 16.2], [-4.36, 0.78, 17.55], [-6.55, 3.88, 17.54], [-6.01, 0.78, 17.53], [-8.2, 3.88, 17.55], [-4.36, 3.11, 18.89], [-6.55, 1.56, 18.83], [-6.02, 3.11, 18.87], [-8.2, 1.54, 18.88], [-4.34, 0.78, 20.27], [-6.57, 3.93, 20.22], [-5.98, 0.78, 20.18], [-8.2, 3.88, 20.27], [-4.44, 3.05, 21.5], [-6.55, 1.74, 21.26], [-5.98, 3.13, 21.47], [-8.07, 1.58, 21.49], [-5.22, 2.21, 33.53], [-5.22, 4.52, 33.52], [-7.35, 3.37, 33.53], [-7.39, 1.04, 32.4], [-4.44, 1.04, 31.65], [-5.87, 3.37, 31.23], [-3.67, 4.53, 29.73], [-3.67, 2.21, 29.73], [-5.86, 1.04, 29.72], [-5.79, 3.37, 28.22], [-7.18, 1.04, 27.75], [-4.35, 1.04, 27.04], [-6.46, 4.53, 25.7], [-6.45, 2.18, 25.67], [-4.3, 3.38, 25.53], [-4.37, 1.12, 23.85], [-5.9, 3.43, 23.51], [-7.7, 0.94, 23.47], [-0.85, 4.54, 33.53], [-0.85, 2.19, 33.52], [-2.99, 1.04, 33.53], [-3.02, 3.37, 32.4], [-0.07, 3.37, 31.65], [-1.51, 1.04, 31.23], [-8.04, 2.2, 29.73], [-8.04, 4.54, 29.73], [-1.49, 3.37, 29.72], [-1.6, 1.04, 28.27], [-3.03, 3.37, 27.75], [-8.7, 3.37, 27.53], [-2.15, 2.2, 25.87], [-2.14, 4.53, 25.89], [-8.69, 1.01, 25.95], [-8.63, 3.3, 24.82], [-1.43, 1.05, 23.97], [-2.36, 3.48, 23.43]], "largest_force_eV_per_A": 0.04}, "run_times": ["structure search with the learned potential PET-MAD and D3 (132 atoms): 289 s on 16 vCPUs (Intel Xeon).", "r²SCAN+rVV10 potentials and edges of a bulk crystal in our DFT code (4 atoms): 3 s on 16 vCPUs (AMD EPYC).", "HSE06 band edges of a bulk crystal in our DFT code (4 atoms): 4 s on 16 vCPUs (AMD EPYC).", "r²SCAN+rVV10 relaxation of a slab in our DFT code, 6 runs (36 to 132 atoms): 51 to 550 s each on 16 vCPUs (Intel Xeon).", "r²SCAN+rVV10 single point of a slab in our DFT code, 7 runs (36 to 132 atoms): 47 to 559 s each on 16 vCPUs (Intel Xeon).", "r²SCAN+rVV10 relaxation of a slab in our DFT code (132 atoms): 638 s on 16 vCPUs (AMD EPYC)."]}